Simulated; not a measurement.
{"series": "Single impacts of Ar on amorphous SiO₂ with 4.1 Si–CH₃ per nm², along the normal, aimed at a point 0.1 Å from the middle of the widest gap between the top atoms", "what_changes": "the impact's energy", "about": "These values are gathered from the members' own records, and the series may have further members that aren't given here. A pair of members is compared in the methods that have both. The methods disagree on it if two put it in opposite orders, each by more than any stated margin, and it's otherwise too close to tell if one is within that margin. Signs are counted likewise. A percentage is null where the mean size is within the margin. Agreement between methods doesn't show that they're right.", "quantities": [{"quantity": "the share of its energy that the projectile takes away, in %", "methods_and_checks": ["Each value is from one trajectory of a neutral atom into a slab at rest, by Born–Oppenheimer dynamics in VASP in the functional that is named. It hasn't been checked against measurements. The periodic cells are small, which can change what leaves and the damage. Such cells were tested against much larger ones with Ar, on a learned potential. Where either cell lost an atom off its top, both lost as many in about 70%. The counts of broken bonds differed by 28% of their mean. Bonds are judged by distance."], "members": [{"member": "15 eV", "note": "In r²SCAN: The Ar is reflected, and keeps 1.32 eV (8.8% of its energy). Nothing else leaves within 454 fs. No bond is left broken or new. Its own record lists a doubt.", "r²SCAN": 8.8}, {"member": "25 eV", "note": "In r²SCAN: The Ar is reflected, and keeps 1.23 eV (4.9% of its energy). Nothing else leaves within 661 fs. No bond is left broken or new. Its own record lists a doubt.", "r²SCAN": 4.9, "PBEsol": 4.9, "RPBE": 7.8}, {"member": "35 eV", "note": "In r²SCAN: The Ar is reflected, and keeps 1.04 eV (3.0% of its energy). Nothing else leaves within 672 fs. No bond is left broken or new. Its own record lists a doubt.", "r²SCAN": 3.0}, {"member": "50 eV", "note": "In r²SCAN: The Ar is reflected, and keeps 1.37 eV (2.7% of its energy). Knocked out through the back: O. The impact reaches the slab's back, so the slab wasn't relaxed. Its own record lists a doubt.", "r²SCAN": 2.7}]}, {"quantity": "the projectile's greatest depth beneath the host's highest atom, in Å", "methods_and_checks": ["Each value is from one trajectory of a neutral atom into a slab at rest, by Born–Oppenheimer dynamics in VASP in the functional that is named. It hasn't been checked against measurements."], "members": [{"member": "15 eV", "note": "Its own record lists a doubt.", "r²SCAN": 2.34}, {"member": "25 eV", "note": "Its own record lists a doubt.", "r²SCAN": 2.77, "PBEsol": 2.96, "RPBE": 3.07}, {"member": "35 eV", "note": "Its own record lists a doubt.", "r²SCAN": 3.37}, {"member": "50 eV", "note": "Its own record lists a doubt.", "r²SCAN": 4.16}]}, {"quantity": "the greatest kinetic energy of any of the slab's atoms, in eV", "methods_and_checks": ["Each value is from one trajectory of a neutral atom into a slab at rest, by Born–Oppenheimer dynamics in VASP in the functional that is named. It hasn't been checked against measurements."], "members": [{"member": "15 eV", "note": "Its own record lists a doubt.", "r²SCAN": 1.72}, {"member": "25 eV", "note": "Its own record lists a doubt.", "r²SCAN": 5.36, "PBEsol": 5.56, "RPBE": 4.1}, {"member": "35 eV", "note": "Its own record lists a doubt.", "r²SCAN": 10.0}, {"member": "50 eV", "note": "Its own record lists a doubt.", "r²SCAN": 17.43}]}, {"quantity": "the potential energy at the step with the greatest force on the projectile, in eV", "methods_and_checks": ["Single points in VASP on structures from one r²SCAN trajectory for each member, counted from the slab at rest and the projectile far away. All the methods share those structures, and what an impact leaves is partly chance, so their agreement doesn't make a jump between members a trend. No such energy has been checked against a measurement."], "members": [{"member": "15 eV", "note": "Its own record lists a doubt.", "r²SCAN": 7.21, "r²SCAN+rVV10": 7.01, "PBEsol": 6.78, "RPBE": 7.84}, {"member": "25 eV", "note": "Its own record lists a doubt.", "r²SCAN": 11.81, "r²SCAN+rVV10": 11.62, "PBEsol": 11.24, "RPBE": 12.57}, {"member": "35 eV", "note": "Its own record lists a doubt.", "r²SCAN": 15.5, "r²SCAN+rVV10": 15.31, "PBEsol": 14.81, "RPBE": 16.31}, {"member": "50 eV", "note": "Its own record lists a doubt.", "r²SCAN": 20.92, "r²SCAN+rVV10": 20.73, "PBEsol": 20.07, "RPBE": 21.75}], "agreement": {"margin": 0.2, "all methods": {"on_each_member's_sign": {"agree": 4, "disagree": 0}, "on_each_pair's_order": {"agree": 6, "disagree": 0}}, "r²SCAN+rVV10 against r²SCAN": {"on_each_member's_sign": {"agree": 4, "disagree": 0}, "on_each_pair's_order": {"agree": 6, "disagree": 0}, "mean_difference": -0.193, "mean_absolute_difference_as_percent_of_the_mean_size": 1.4, "mean_absolute_difference_in_changes_between_members_as_percent_of_their_mean_size": 0.1}, "PBEsol against r²SCAN": {"on_each_member's_sign": {"agree": 4, "disagree": 0}, "on_each_pair's_order": {"agree": 6, "disagree": 0}, "mean_difference": -0.635, "mean_absolute_difference_as_percent_of_the_mean_size": 4.6, "mean_absolute_difference_in_changes_between_members_as_percent_of_their_mean_size": 3.1}, "RPBE against r²SCAN": {"on_each_member's_sign": {"agree": 4, "disagree": 0}, "on_each_pair's_order": {"agree": 6, "disagree": 0}, "mean_difference": 0.757, "mean_absolute_difference_as_percent_of_the_mean_size": 5.5, "mean_absolute_difference_in_changes_between_members_as_percent_of_their_mean_size": 1.5}}}]}